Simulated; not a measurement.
{"material": "I4/mmm TiAl₃(001) on P4mm BaTiO₃(110)", "family": "metals on semiconductors and insulators", "design": {"substrate": "BaTiO3", "film": "TiAl3", "fit": 1}, "method": "One abrupt interface between two stoichiometric slabs in vacuum, at 0 K, with the film strained to the substrate. Indices are on the axes of each space group's standard setting. Each crystal was relaxed beforehand in r²SCAN+rVV10 in VASP. The learned potential PET-MAD ranked its faces and endings, and with D3 chose the arrangement, and but for magnetic metals and some other magnets set the film's thinning and inner displacements and each slab's far face, which DFT holds as they are. r²SCAN+rVV10 in our DFT code (PAW, 480 eV, dipole correction) relaxed up to 6 Å on each side of the interface, and the same atoms of each slab alone, for up to three pairs of endings. The values are those of the pair with the highest work of separation less the cost of its two cuts, which is the potential's less what the bare slabs gain in DFT. Band edges are those of the unstrained bulk crystals in HSE06, plus any spin–orbit shift from r²SCAN in VASP, lined up by the atoms' potentials in each slab's middle, and followed to the interface along any field there.", "check_against_measurements": {"summary": "The barriers were compared with published measurements on 249 pairs, whatever face was measured and with a pair's two barriers related by its measured gap, and were 0.45 eV off for electrons and 0.53 for holes (root mean square), with the largest misses on wide gaps. Their differences between two substrates under one metal beat predicting none, though for electrons only narrowly without the gaps of over 5 eV, but those between two metals on one substrate didn't: they were 0.44 eV off against 0.38, though 70% of those measured at 0.2 eV or more had the right sign. The works were compared with those of 62 pairs, mostly from liquid drops on ceramics or glass and then raised by 28% (the median by which the solid metals' calculated surface energies exceed their liquids' measured surface tensions), and were 0.76 J/m² too high on average, most of all on nitrides, SiC and diamond, and their differences were worse than predicting none (1.04 against 0.54 J/m²). The dipole is unchecked. Where two metals' barriers were calculated to differ by 0.65 eV or more, the measured difference was typically a third of that, so a ranking of metals is the calculation's, and may not hold in real contacts. The 25 electron barriers that were calculated at 0.6 eV or less, with 1.5 eV or more for holes, were 0.5 eV too low on average. About a fifth of the library was added after this comparison: most of its magnets, ordered alloys and semimetals, every crystal of over 24 atoms, and those with Pr, Nd or a noble gas. Eleven electron barriers with those metals, seven of them Cr's, were then 0.77 eV off, or 0.43 without Cr on BN, which was 2.2 eV too low. Three more were stopped unfinished.", "properties": {"electron barrier": {"bar": "missed, with an error in a change of substrate of 0.63 eV, against a bar of 0.40 and 1.31 for predicting no change", "least_change_taken_as_resolved": "0.65 eV"}, "hole barrier": {"bar": "missed, with an error in a change of substrate of 0.80 eV, against a bar of 0.40 and 1.71 for predicting no change", "least_change_taken_as_resolved": "0.8 eV"}}, "failed": {"a barrier's change between two metals on one substrate": "an error of 0.44 eV, against a bar of 0.40 and 0.38 for predicting no change", "work of separation": "an error in a change of 1.04 J/m², against a bar of 0.45 and 0.54 for predicting no change"}}, "known_limit": "Against measurements of liquid metals on crystals with a gap, this method's works of separation did worse than predicting no change. They are those of ideal, clean faces, and can be many times the measured ones, above all on diamond, SiC and nitrides.", "warnings": ["Nothing tests how far the two crystals would react in time, or whether this interface could be grown. Other faces, endings or oxygen contents can give very different values."], "caution": "Some of these results are doubtful; see the notes after them.", "substrate": {"formula": "BaTiO3", "space_group": "P4mm", "lattice_lengths_A": [3.976, 3.976, 4.038], "face": "(110)", "cells_in_the_ending": 1, "outer_planes_before_relaxing": "O, BaTiO at 1.4 Å, O₂ at 2.8 Å (the cut goes through a plane of O₂, and leaves it partly filled, with O)", "on_the_relaxed_bare_face": "each element's outermost atom lies at a depth of 0.0 Å for O, 1.0 Å for Ba and 1.2 Å for Ti", "hse06_gap_eV": 3.28, "r2scan_rvv10_gap_without_spin_orbit_coupling_eV": 2.21, "spin_orbit_coupling_included": true, "bare_ionisation_energy_eV": 6.91, "bare_electron_affinity_eV": 3.62}, "film": {"formula": "TiAl3", "space_group": "I4/mmm", "lattice_lengths_A": [3.816, 3.816, 8.548], "face": "(001)", "cells_in_the_ending": 1, "outer_planes_before_relaxing": "TiAl, Al₂ at 2.1 Å", "on_the_relaxed_bare_face": "each element's outermost atom lies at a depth of 0.0 Å for Al and 0.1 Å for Ti", "note": "The lattice lengths are the unstrained crystal's, and the bare levels the strained film's.", "bare_work_function_eV": 4.27}, "fit": "6 cells of TiAl₃(001) on 4 of BaTiO₃(110), with [110] along [1-10], in 90.8 Å² and 212 atoms; the film is strained by +4.2% and −0.2% in the plane and −0.8% along its normal", "values": {"electron_barrier_eV": 0.05, "hole_barrier_eV": 3.23, "work_of_separation_J_per_m2": 2.0, "shortest_distance_across_A": 1.83, "interface_dipole_eV": 0.6}, "standard_errors": {"electron_barrier_eV": 0.2, "hole_barrier_eV": 0.2, "interface_dipole_eV": 0.2}, "definitions": {"electron_barrier_eV": "The substrate's conduction edge less the Fermi level.", "hole_barrier_eV": "The Fermi level less the substrate's valence edge.", "work_of_separation_J_per_m2": "The energy to part the interface into two relaxed slabs, with the film still strained.", "shortest_distance_across_A": "The shortest distance between an atom of the substrate and one of the film.", "interface_dipole_eV": "How far joining raises the film's levels against the substrate's, from where a common vacuum level puts them.", "standard_errors": "Rough allowances for tied endings, a field in a slab, charge in r²SCAN's bands or a semimetal's gap on the k-mesh. They aren't statistical, and leave out the method's own error."}, "search": ["the learned potential PET-MAD, with D3's dispersion, relaxed 32 placings of 2 pairs of endings, and has a work of separation of 1.92 J/m² for this one", "BaTiO₃ ends, before relaxing and in one cell of its face, in O, BaTiO at 1.4 Å, O₂ at 2.8 Å (the cut goes through a plane of O₂, and leaves it partly filled, with O)", "TiAl₃ ends, before relaxing and in one cell of its face, in TiAl, Al₂ at 2.1 Å"], "other_endings": ["in the same DFT with TiAl₃ ending in Al₂, TiAl at 2.1 Å, which ranks 0.51 J/m² behind: electron barrier 0.04 eV, hole barrier 3.25 eV, dipole +0.65 eV and work of separation 1.55 J/m², with a bare work function of 4.31 eV for TiAl₃ and Al–O nearest across (its joined cell's furthest atom, of O, moved 0.37 Å; less sure, for charge in r²SCAN's own bands)"], "bonding": "shortest distance across 1.83 Å (Ti–O, the film's atom first); contacts within 1.17 times their covalent radii and 0.7 Å of both atoms' shortest: Ti–O 8.8 per nm² at 1.83–2.13 Å, Al–O 2.2 per nm² at 1.90 Å, Al–Ba 3.3 per nm² at 3.22–3.93 Å", "structure": {"cell_A": [[0.0, 5.623, 0.0], [-16.152, 0.0, 0.0], [0.0, 0.0, 44.8]], "symbols": "O Ba Ti O O O Ba Ti O O O Ba Ti O O O Ba Ti O O O Ba Ti O O O Ba Ti O O O Ba Ti O O O Ba Ti O O O Ba Ti O O O Ba Ti O O O Ba Ti O O O Ba Ti O O O Ba Ti O O O Ba Ti O O O Ba Ti O O O Ba Ti O O O Ba Ti O O O Ba Ti O O O Ba Ti O O O Ba Ti O O O Ba Ti O O O Ba Ti O O O Ba Ti O O O Ba Ti O O O Ba Ti O O O Ba Ti O O O Ba Ti O O O Ba Ti O O Al Al Ti Al Al Al Ti Al Al Al Ti Al Al Al Ti Al Al Al Ti Al Al Al Ti Al Al Al Ti Al Al Al Ti Al Al Al Ti Al Al Al Ti Al Al Al Ti Al Al Al Ti Al Al Al Ti Al Al Al Ti Al Al Al Ti Al Al Al Ti Al Al Al Ti Al Al Al Ti Al", "substrate_atoms": 140, "positions_from_the_learned_potential_A": [[-10.14, 1.4, 6.61], [-12.12, 5.62, 7.63], [-10.05, 2.59, 7.88], [-8.15, 2.93, 7.8], [-10.16, 4.35, 9.12], [-10.13, 1.46, 9.28], [-12.1, 2.79, 10.63], [-10.01, 5.54, 10.59], [-8.17, 5.61, 10.59], [-10.14, 1.41, 12.01], [-10.14, 4.22, 12.01], [-12.1, 0.0, 13.42], [-10.03, 2.81, 13.42], [-8.16, 2.81, 13.42], [-10.14, 4.22, 14.83], [-10.14, 1.41, 14.83], [-12.1, 2.81, 16.23], [-10.03, 0.0, 16.23], [-8.16, 0.0, 16.23], [-10.14, 1.41, 17.64], [-10.14, 4.22, 17.64], [-12.1, 0.0, 19.04], [-10.03, 2.81, 19.04], [-8.16, 2.81, 19.04], [-10.12, 4.21, 20.51], [-10.13, 1.41, 20.51], [-12.16, 2.82, 21.81], [-10.12, 5.62, 21.79], [-8.1, 0.01, 21.87], [-10.08, 1.37, 23.39], [-10.05, 4.22, 23.37], [-12.14, 5.59, 24.61], [-10.19, 2.8, 24.54], [-8.09, 2.8, 24.92], [-10.12, 2.51, 26.48], [-6.1, 1.4, 6.61], [-8.08, 5.62, 7.63], [-6.02, 2.59, 7.88], [-4.11, 2.93, 7.8], [-6.12, 4.35, 9.12], [-6.09, 1.46, 9.28], [-8.06, 2.79, 10.63], [-5.97, 5.54, 10.59], [-4.13, 5.61, 10.59], [-6.1, 1.41, 12.01], [-6.1, 4.22, 12.01], [-8.06, 0.0, 13.42], [-5.99, 2.81, 13.42], [-4.12, 2.81, 13.42], [-6.1, 4.22, 14.83], [-6.1, 1.41, 14.83], [-8.06, 2.81, 16.23], [-5.99, 0.0, 16.23], [-4.12, 0.0, 16.23], [-6.1, 1.41, 17.64], [-6.1, 4.22, 17.64], [-8.06, 0.0, 19.04], [-5.99, 2.81, 19.04], [-4.12, 2.81, 19.04], [-6.08, 4.21, 20.51], [-6.07, 1.41, 20.51], [-8.08, 2.81, 21.82], [-6.06, 5.62, 21.79], [-4.07, 5.62, 21.92], [-6.1, 1.37, 23.39], [-6.14, 4.23, 23.38], [-8.09, 5.6, 24.58], [-5.98, 2.8, 24.54], [-4.07, 2.85, 24.62], [-6.07, 2.5, 26.48], [-2.06, 1.4, 6.61], [-4.04, 5.62, 7.63], [-1.98, 2.59, 7.88], [-0.07, 2.93, 7.8], [-2.08, 4.35, 9.12], [-2.05, 1.46, 9.28], [-4.02, 2.79, 10.63], [-1.93, 5.54, 10.59], [-0.09, 5.61, 10.59], [-2.06, 1.41, 12.01], [-2.06, 4.22, 12.01], [-4.03, 0.0, 13.42], [-1.95, 2.81, 13.42], [-0.08, 2.81, 13.42], [-2.06, 4.22, 14.83], [-2.06, 1.41, 14.83], [-4.03, 2.81, 16.23], [-1.95, 0.0, 16.23], [-0.08, 0.0, 16.23], [-2.06, 1.41, 17.64], [-2.06, 4.22, 17.64], [-4.03, 0.0, 19.04], [-1.95, 2.81, 19.04], [-0.08, 2.81, 19.04], [-2.04, 4.21, 20.53], [-2.04, 1.4, 20.5], [-4.0, 2.82, 21.81], [-1.98, 0.01, 21.85], [-0.02, 0.0, 21.9], [-1.95, 1.49, 23.3], [-1.97, 4.27, 23.48], [-4.04, 5.59, 24.61], [-2.13, 2.75, 24.69], [-0.02, 3.0, 25.39], [-2.26, 1.24, 25.9], [-14.18, 1.4, 6.61], [-0.0, 5.62, 7.63], [-14.09, 2.59, 7.88], [-12.19, 2.93, 7.8], [-14.2, 4.35, 9.12], [-14.17, 1.46, 9.28], [-16.14, 2.79, 10.63], [-14.05, 5.54, 10.59], [-12.2, 5.61, 10.59], [-14.18, 1.41, 12.01], [-14.18, 4.22, 12.01], [-16.14, 0.0, 13.42], [-14.06, 2.81, 13.42], [-12.2, 2.81, 13.42], [-14.18, 4.22, 14.83], [-14.18, 1.41, 14.83], [-16.14, 2.81, 16.23], [-14.06, 0.0, 16.23], [-12.2, 0.0, 16.23], [-14.18, 1.41, 17.64], [-14.18, 4.22, 17.64], [-16.14, 0.0, 19.04], [-14.06, 2.81, 19.04], [-12.2, 2.81, 19.04], [-14.16, 4.21, 20.53], [-14.16, 1.4, 20.5], [-0.01, 2.85, 21.86], [-14.18, 0.02, 21.86], [-12.13, 5.62, 21.92], [-14.23, 1.49, 23.3], [-14.22, 4.27, 23.48], [-0.01, 0.1, 24.79], [-14.04, 2.76, 24.69], [-12.1, 2.85, 24.62], [-13.93, 1.23, 25.9], [-9.43, 2.42, 38.19], [-12.13, 2.42, 38.19], [-10.78, 3.82, 36.18], [-10.78, 1.01, 36.12], [-12.13, 2.42, 34.05], [-9.43, 2.42, 34.05], [-10.78, 1.05, 31.94], [-10.8, 3.83, 31.98], [-9.42, 2.52, 29.84], [-12.09, 2.46, 29.79], [-10.67, 3.98, 27.73], [-10.53, 1.11, 27.73], [-14.82, 2.42, 38.19], [-1.36, 2.42, 38.19], [-0.01, 3.82, 36.18], [-0.01, 1.01, 36.12], [-1.36, 2.42, 34.05], [-14.82, 2.42, 34.05], [-0.01, 0.97, 31.89], [-0.01, 3.78, 31.97], [-14.8, 2.41, 29.82], [-1.37, 2.41, 29.82], [-0.01, 3.36, 27.34], [-0.02, 0.76, 28.13], [-12.13, 5.24, 38.19], [-14.82, 5.23, 38.19], [-13.47, 1.01, 36.18], [-13.47, 3.83, 36.12], [-14.82, 5.23, 34.05], [-12.12, 5.23, 34.05], [-13.48, 3.82, 31.94], [-13.47, 1.01, 31.95], [-12.1, 5.26, 29.85], [-14.77, 5.13, 29.88], [-13.51, 1.08, 27.67], [-13.45, 3.9, 27.79], [-4.05, 2.42, 38.19], [-6.74, 2.42, 38.19], [-5.4, 3.82, 36.18], [-5.4, 1.01, 36.12], [-6.74, 2.42, 34.05], [-4.05, 2.42, 34.05], [-5.4, 1.05, 31.94], [-5.38, 3.83, 31.98], [-4.09, 2.45, 29.8], [-6.76, 2.52, 29.84], [-5.51, 3.98, 27.73], [-5.65, 1.11, 27.74], [-1.36, 5.24, 38.19], [-4.05, 5.23, 38.19], [-2.7, 1.01, 36.18], [-2.7, 3.83, 36.12], [-4.05, 5.23, 34.05], [-1.36, 5.23, 34.05], [-2.7, 3.82, 31.94], [-2.71, 1.01, 31.96], [-1.41, 5.13, 29.89], [-4.08, 5.26, 29.85], [-2.68, 1.08, 27.68], [-2.72, 3.91, 27.8], [-6.74, 5.24, 38.19], [-9.43, 5.23, 38.19], [-8.09, 1.01, 36.18], [-8.09, 3.83, 36.12], [-9.44, 5.23, 34.05], [-6.74, 5.23, 34.05], [-8.09, 3.81, 31.96], [-8.09, 1.03, 31.96], [-6.71, 5.21, 30.0], [-9.47, 5.21, 30.0], [-8.09, 2.72, 26.94], [-8.09, 5.36, 27.78]], "relaxed_positions_A": [[-10.14, 1.4, 6.61], [-12.12, 5.62, 7.63], [-10.05, 2.59, 7.88], [-8.15, 2.93, 7.8], [-10.16, 4.35, 9.12], [-10.13, 1.46, 9.28], [-12.1, 2.79, 10.63], [-10.01, 5.54, 10.59], [-8.17, 5.61, 10.59], [-10.14, 1.41, 12.01], [-10.14, 4.22, 12.01], [-12.1, 0.0, 13.42], [-10.03, 2.81, 13.42], [-8.16, 2.81, 13.42], [-10.14, 4.22, 14.83], [-10.14, 1.41, 14.83], [-12.1, 2.81, 16.23], [-10.03, 0.0, 16.23], [-8.16, 0.0, 16.23], [-10.14, 1.41, 17.64], [-10.14, 4.22, 17.64], [-12.1, 0.0, 19.04], [-10.03, 2.81, 19.04], [-8.16, 2.81, 19.04], [-10.12, 4.21, 20.5], [-10.13, 1.42, 20.51], [-12.16, 2.82, 21.81], [-10.12, 5.62, 21.79], [-8.09, 0.0, 21.85], [-10.08, 1.4, 23.39], [-10.04, 4.24, 23.38], [-12.15, 5.61, 24.57], [-10.17, 2.81, 24.56], [-8.09, 2.78, 24.95], [-10.15, 2.4, 26.49], [-6.1, 1.4, 6.61], [-8.08, 5.62, 7.63], [-6.02, 2.59, 7.88], [-4.11, 2.93, 7.8], [-6.12, 4.35, 9.12], [-6.09, 1.46, 9.28], [-8.06, 2.79, 10.63], [-5.97, 5.54, 10.59], [-4.13, 5.61, 10.59], [-6.1, 1.41, 12.01], [-6.1, 4.22, 12.01], [-8.06, 0.0, 13.42], [-5.99, 2.81, 13.42], [-4.12, 2.81, 13.42], [-6.1, 4.22, 14.83], [-6.1, 1.41, 14.83], [-8.06, 2.81, 16.23], [-5.99, 0.0, 16.23], [-4.12, 0.0, 16.23], [-6.1, 1.41, 17.64], [-6.1, 4.22, 17.64], [-8.06, 0.0, 19.04], [-5.99, 2.81, 19.04], [-4.12, 2.81, 19.04], [-6.07, 4.21, 20.5], [-6.07, 1.42, 20.51], [-8.09, 2.81, 21.8], [-6.08, 5.62, 21.79], [-4.05, 5.62, 21.91], [-6.11, 1.4, 23.39], [-6.14, 4.24, 23.38], [-8.09, 5.6, 24.55], [-6.0, 2.81, 24.56], [-4.08, 2.86, 24.61], [-6.04, 2.4, 26.49], [-2.06, 1.4, 6.61], [-4.04, 5.62, 7.63], [-1.98, 2.59, 7.88], [-0.07, 2.93, 7.8], [-2.08, 4.35, 9.12], [-2.05, 1.46, 9.28], [-4.02, 2.79, 10.63], [-1.93, 5.54, 10.59], [-0.09, 5.61, 10.59], [-2.06, 1.41, 12.01], [-2.06, 4.22, 12.01], [-4.03, 0.0, 13.42], [-1.95, 2.81, 13.42], [-0.08, 2.81, 13.42], [-2.06, 4.22, 14.83], [-2.06, 1.41, 14.83], [-4.03, 2.81, 16.23], [-1.95, 0.0, 16.23], [-0.08, 0.0, 16.23], [-2.06, 1.41, 17.64], [-2.06, 4.22, 17.64], [-4.03, 0.0, 19.04], [-1.95, 2.81, 19.04], [-0.08, 2.81, 19.04], [-2.03, 4.21, 20.54], [-2.04, 1.4, 20.5], [-4.01, 2.82, 21.81], [-2.0, 0.02, 21.84], [-0.02, 0.01, 21.9], [-1.95, 1.52, 23.32], [-1.96, 4.28, 23.52], [-4.04, 5.61, 24.57], [-2.15, 2.76, 24.71], [-0.04, 3.02, 25.45], [-2.26, 1.25, 25.93], [-14.18, 1.4, 6.61], [-0.0, 5.62, 7.63], [-14.09, 2.59, 7.88], [-12.19, 2.93, 7.8], [-14.2, 4.35, 9.12], [-14.17, 1.46, 9.28], [-16.14, 2.79, 10.63], [-14.05, 5.54, 10.59], [-12.2, 5.61, 10.59], [-14.18, 1.41, 12.01], [-14.18, 4.22, 12.01], [-16.14, 0.0, 13.42], [-14.06, 2.81, 13.42], [-12.2, 2.81, 13.42], [-14.18, 4.22, 14.83], [-14.18, 1.41, 14.83], [-16.14, 2.81, 16.23], [-14.06, 0.0, 16.23], [-12.2, 0.0, 16.23], [-14.18, 1.41, 17.64], [-14.18, 4.22, 17.64], [-16.14, 0.0, 19.04], [-14.06, 2.81, 19.04], [-12.2, 2.81, 19.04], [-14.16, 4.21, 20.54], [-14.16, 1.4, 20.5], [-0.01, 2.85, 21.86], [-14.19, 0.02, 21.84], [-12.14, 5.62, 21.91], [-14.23, 1.52, 23.32], [-14.23, 4.28, 23.52], [-0.02, 0.12, 24.76], [-14.02, 2.76, 24.71], [-12.1, 2.86, 24.61], [-13.93, 1.25, 25.93], [-9.44, 2.41, 38.22], [-12.13, 2.41, 38.22], [-10.79, 3.81, 36.22], [-10.79, 1.0, 36.15], [-12.13, 2.41, 34.09], [-9.44, 2.41, 34.09], [-10.79, 1.02, 31.97], [-10.8, 3.81, 31.99], [-9.41, 2.49, 29.86], [-12.08, 2.43, 29.84], [-10.66, 3.89, 27.76], [-10.55, 1.03, 27.75], [-14.82, 2.41, 38.22], [-1.36, 2.41, 38.22], [-0.02, 3.81, 36.22], [-0.02, 1.0, 36.15], [-1.37, 2.41, 34.09], [-14.82, 2.41, 34.09], [-0.02, 0.97, 31.93], [-0.02, 3.78, 32.0], [-14.8, 2.41, 29.87], [-1.39, 2.4, 29.87], [-0.02, 3.42, 27.36], [-0.02, 0.78, 28.16], [-12.13, 5.22, 38.22], [-14.82, 5.22, 38.22], [-13.48, 1.0, 36.22], [-13.48, 3.81, 36.15], [-14.83, 5.22, 34.09], [-12.13, 5.22, 34.09], [-13.49, 3.81, 31.98], [-13.47, 1.0, 31.98], [-12.11, 5.23, 29.89], [-14.76, 5.14, 29.94], [-13.5, 1.07, 27.7], [-13.46, 3.89, 27.85], [-4.06, 2.41, 38.22], [-6.75, 2.41, 38.22], [-5.4, 3.81, 36.22], [-5.4, 1.0, 36.15], [-6.75, 2.41, 34.09], [-4.05, 2.41, 34.09], [-5.4, 1.02, 31.97], [-5.39, 3.81, 31.99], [-4.11, 2.42, 29.84], [-6.78, 2.49, 29.86], [-5.53, 3.89, 27.77], [-5.64, 1.03, 27.75], [-1.36, 5.22, 38.22], [-4.06, 5.22, 38.22], [-2.71, 1.0, 36.22], [-2.71, 3.81, 36.15], [-4.06, 5.22, 34.09], [-1.36, 5.22, 34.09], [-2.7, 3.81, 31.98], [-2.72, 1.0, 31.98], [-1.42, 5.14, 29.94], [-4.08, 5.23, 29.89], [-2.69, 1.06, 27.7], [-2.74, 3.89, 27.86], [-6.75, 5.22, 38.22], [-9.44, 5.22, 38.22], [-8.09, 1.0, 36.22], [-8.1, 3.81, 36.15], [-9.44, 5.22, 34.09], [-6.75, 5.22, 34.09], [-8.09, 3.81, 31.99], [-8.09, 1.02, 31.96], [-6.72, 5.22, 30.0], [-9.47, 5.22, 30.0], [-8.1, 2.68, 26.95], [-8.09, 5.28, 27.75]], "largest_force_eV_per_A": 0.042}, "notes_on_the_results": {"warnings": ["BaTiO₃'s bare levels, and so the dipole, are those of its partly filled plane, and may be far from a real surface's. So may the line-up, where the crystals hardly bond.", "The Fermi level has reached r²SCAN's own conduction band, whose carriers hold it back, so the barriers are less sure. The edges are read just behind the relaxed atoms.", "The joined cell has rearranged, moving an atom of Ti in TiAl₃ by 1.9 Å, and another search could end elsewhere."]}, "run_times": ["structure search with the learned potential PET-MAD and D3 (212 atoms): 659 s on 16 vCPUs (AMD EPYC).", "r²SCAN+rVV10 potentials and edges of a bulk crystal in our DFT code (5 atoms): 7 s on 16 vCPUs (Intel Xeon).", "HSE06 band edges of a bulk crystal in our DFT code (5 atoms): 14 s on 16 vCPUs (Intel Xeon).", "r²SCAN+rVV10 relaxation of a slab in our DFT code, 5 runs (72 to 212 atoms): 54 to 728 s each on 16 vCPUs (AMD EPYC, Intel Xeon).", "r²SCAN+rVV10 single point of a slab in our DFT code, 5 runs (72 to 212 atoms): 25 to 308 s each on 16 vCPUs (AMD EPYC)."]}